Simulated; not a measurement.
{"material": "Pmc2₁ ScAlN₂(100) [wurtzite (11-20)] on R-3m Ca₂AsI(10-14)", "family": "junctions of semiconductors and insulators", "design": {"substrate": "Ca2AsI", "film": "ScAlN2", "fit": 1}, "method": "One abrupt interface between two stoichiometric slabs in vacuum, at 0 K, with the film strained to the substrate. Indices are on the axes of each space group's standard setting. Each crystal was relaxed beforehand in r²SCAN+rVV10 in VASP. The learned potential PET-MAD ranked its faces and endings, and with D3 chose the arrangement, and but for magnetic metals and some other magnets set the film's thinning and inner displacements and each slab's far face, which DFT holds as they are. r²SCAN+rVV10 in our DFT code (PAW, 480 eV, dipole correction) relaxed up to 6 Å on each side of the interface, and the same atoms of each slab alone, for up to three pairs of endings. The values are those of the pair with the highest work of separation less the cost of its two cuts, which is the potential's less what the bare slabs gain in DFT. Band edges are those of the unstrained bulk crystals in HSE06, plus any spin–orbit shift from r²SCAN in VASP, lined up by the atoms' potentials in each slab's middle, and followed to the interface along any field there.", "check_against_measurements": {"summary": "The valence offsets were compared with published measurements on 103 pairs, whatever face was measured, and the conduction offsets on 40, many of them derived from measured gaps. They were 0.91 and 0.93 eV off (root mean square). Half of the valence offsets were within 0.38 eV, but 19 missed by over 1 eV, and the worst by 3.9 eV. Sorted afterwards, those with a face that is said to be made neutral by a partly filled plane, or with a warning of a field, did no better than predicting no change, and those with a gap of over 6 eV were about 1.2 eV off. The work and the dipole are unchecked. About a fifth of the library was added after this comparison: most of its magnets, ordered alloys and semimetals, every crystal of over 24 atoms, and those with Pr, Nd or a noble gas.", "properties": {"valence offset": {"bar": "missed, with a mean error in a change of 0.92 eV, against a bar of 0.35 and 1.76 for predicting no change", "least_change_taken_as_resolved": "0.95 eV"}, "conduction offset": {"bar": "missed, with a mean error in a change of 0.70 eV, against a bar of 0.35 and 1.42 for predicting no change", "least_change_taken_as_resolved": "0.95 eV"}}}, "known_limit": "Our DFT code often warns that a k-mesh, which is shifted off Γ, lacks the crystal's symmetry. For 107 bulk crystals with that warning, the HSE06 gaps were within 0.1 eV of VASP's. Its effect on the slabs is untested.", "warnings": ["Under this face, ScAlN₂'s ordered cell has planes with unlike shares of Sc and Al, where a random alloy's are alike. So its bare levels and the values belong to this ordering and ending, and needn't be the alloy's.", "ScAlN₂ is a small ordered cell, which stands for a crystal whose mixed atoms are usually disordered. Its gap and band edges may differ from a random one's by a few tenths of an eV.", "Nothing tests how far the two crystals would react in time, or whether this interface could be grown. Other faces, endings or oxygen contents can give very different values."], "substrate": {"formula": "Ca2AsI", "space_group": "R-3m", "lattice_lengths_A": [4.372, 4.372, 22.211], "face": "(10-14)", "cells_in_the_ending": 1, "outer_planes_before_relaxing": "CaAsI, Ca at 0.5 Å", "on_the_relaxed_bare_face": "each element's outermost atom lies at a depth of 0.0 Å for I, 0.0 Å for Ca and 0.1 Å for As", "hse06_gap_eV": 2.1, "r2scan_rvv10_gap_without_spin_orbit_coupling_eV": 1.8, "spin_orbit_coupling_included": true, "bare_ionisation_energy_eV": 4.3, "bare_electron_affinity_eV": 2.2}, "film": {"formula": "ScAlN2", "space_group": "Pmc2_1", "lattice_lengths_A": [3.322, 5.916, 4.934], "face": "(100)", "cells_in_the_ending": 1, "outer_planes_before_relaxing": "Al₂N₂, Sc₂N₂ at 1.7 Å", "on_the_relaxed_bare_face": "each element's outermost atom lies at a depth of 0.0 Å for N, 0.3 Å for Al and 1.6 Å for Sc", "note": "The lattice lengths are the unstrained crystal's, and the bare levels the strained film's.", "hse06_gap_eV": 4.21, "r2scan_rvv10_gap_without_spin_orbit_coupling_eV": 3.37, "spin_orbit_coupling_included": false, "bare_ionisation_energy_eV": 6.84, "bare_electron_affinity_eV": 2.63}, "fit": "4 cells of ScAlN₂(100) on 3 of Ca₂AsI(10-14), with [001] along [3-2-1-1], in 117.5 Å² and 264 atoms; the film is strained by +3.7% and −2.9% in the plane and −0.1% along its normal", "values": {"valence_offset_eV": -2.09, "conduction_offset_eV": 0.02, "work_of_separation_J_per_m2": 0.95, "shortest_distance_across_A": 2.39, "interface_dipole_eV": 0.45, "alignment": "between types I and II, as the two conduction edges are nearly level"}, "standard_errors": {}, "definitions": {"valence_offset_eV": "The film's valence edge less the substrate's.", "conduction_offset_eV": "The film's conduction edge less the substrate's.", "work_of_separation_J_per_m2": "The energy to part the interface into two relaxed slabs, with the film still strained.", "shortest_distance_across_A": "The shortest distance between an atom of the substrate and one of the film.", "interface_dipole_eV": "How far joining raises the film's levels against the substrate's, from where a common vacuum level puts them."}, "search": ["the learned potential PET-MAD, with D3's dispersion, relaxed 32 placings of 2 pairs of endings, and has a work of separation of 0.99 J/m² for this one", "Ca₂AsI ends, before relaxing and in one cell of its face, in CaAsI, Ca at 0.5 Å", "ScAlN₂ ends, before relaxing and in one cell of its face, in Al₂N₂, Sc₂N₂ at 1.7 Å", "ScAlN₂'s indices are on its ordered cell's axes, and its (100) is the (11-20) face of its parent wurtzite"], "other_endings": ["in the same DFT with ScAlN₂ ending in Sc₂N₂, Al₂N₂ at 1.7 Å, which ranks 0.06 J/m² behind: valence offset −0.50 eV, conduction offset +1.60 eV, dipole −0.88 eV and work of separation 0.89 J/m², with a bare ionisation energy of 3.93 eV for ScAlN₂ and N–Ca nearest across (its joined cell's furthest atom, of Ca, moved 0.62 Å; less sure, for states deep in a bare slab's gap)"], "bonding": "shortest distance across 2.39 Å (N–Ca, the film's atom first); contacts within 1.17 times their covalent radii and 0.7 Å of both atoms' shortest: N–Ca 5.1 per nm² at 2.39–2.54 Å, Al–As 2.6 per nm² at 2.49–2.65 Å, Al–Ca 1.7 per nm² at 3.00–3.07 Å", "structure": {"cell_A": [[4.372, 8.961, 0.0], [-8.744, 8.961, 0.0], [0.0, 0.0, 50.4]], "symbols": "Ca As I Ca Ca As I Ca Ca As I Ca Ca As I Ca Ca As I Ca Ca As I Ca Ca As I Ca Ca As I Ca Ca As I Ca Ca As I Ca Ca As I Ca Ca As I Ca Ca As I Ca Ca As I Ca Ca As I Ca Ca As I Ca Ca As I Ca Ca As I Ca Sc Sc N N Al Al N N Sc Sc N N Al Al N N Sc Sc N N Al Al N N Sc Sc N N Al Al N N Sc Sc N N Al Al N N Sc Sc N N Al Al N N Sc Sc N N Al Al N N Sc Sc N N Al Al N N Sc Sc N N Al Al N N Sc Sc N N Al Al N N Sc Sc N N Al Al N N Sc Sc N N Al Al N N Sc Sc N N Al Al N N Sc Sc N N Al Al N N Sc Sc N N Al Al N N Sc Sc N N Al Al N N Sc Sc N N Al Al N N Sc Sc N N Al Al N N Sc Sc N N Al Al N N Sc Sc N N Al Al N N Sc Sc N N Al Al N N Sc Sc N N Al Al N N Sc Sc N N Al Al N N Sc Sc N N Al Al N N", "substrate_atoms": 72, "positions_from_the_learned_potential_A": [[-4.38, 14.39, 7.03], [-6.56, 7.23, 7.05], [-2.19, 11.79, 6.99], [-0.01, 9.14, 7.3], [-6.56, 7.48, 9.96], [-0.0, 9.39, 10.19], [-4.37, 4.91, 10.23], [-2.19, 11.3, 10.39], [-4.37, 9.62, 13.07], [-2.19, 11.52, 13.3], [-6.56, 7.04, 13.3], [-0.0, 13.43, 13.53], [-2.19, 11.75, 16.2], [-4.37, 4.69, 16.43], [-0.0, 9.18, 16.43], [-2.19, 15.56, 16.66], [-4.34, 13.85, 19.36], [-6.53, 6.81, 19.57], [-2.15, 11.25, 19.5], [-4.43, 8.78, 19.77], [-6.34, 7.01, 22.67], [-4.62, 9.33, 22.59], [-4.17, 4.36, 22.32], [-2.29, 10.99, 22.76], [-0.0, 5.43, 7.03], [2.18, 7.23, 7.05], [-6.56, 11.79, 6.99], [-4.38, 9.14, 7.3], [2.18, 7.48, 9.96], [-4.37, 9.39, 10.19], [-4.37, 13.87, 10.23], [-6.56, 11.3, 10.39], [0.0, 0.66, 13.07], [-6.56, 11.52, 13.3], [2.19, 7.04, 13.3], [-4.37, 13.43, 13.53], [-6.56, 11.75, 16.2], [-4.37, 13.66, 16.43], [-4.37, 9.18, 16.43], [2.19, 6.6, 16.66], [-0.05, 4.92, 19.28], [2.2, 6.76, 19.56], [-6.58, 11.28, 19.46], [-4.36, 17.61, 19.83], [2.28, 6.66, 22.55], [-4.35, 17.58, 22.7], [-4.18, 13.46, 22.66], [-7.04, 10.85, 23.01], [-4.38, 5.43, 7.03], [-2.19, 7.23, 7.05], [-2.19, 2.83, 6.99], [-0.01, 0.18, 7.3], [-2.19, 7.48, 9.96], [-0.0, 0.43, 10.19], [-0.0, 4.91, 10.23], [-2.19, 2.34, 10.39], [0.0, 9.62, 13.07], [-2.19, 2.56, 13.3], [-2.19, 7.04, 13.3], [-0.0, 4.47, 13.53], [-2.19, 2.79, 16.2], [-0.0, 4.69, 16.43], [-0.0, 0.21, 16.43], [-2.19, 6.6, 16.66], [-4.33, 4.95, 19.31], [-2.21, 6.91, 19.59], [2.17, 11.14, 19.47], [0.04, 8.65, 19.98], [-2.41, 7.25, 22.75], [-0.06, 8.75, 23.01], [-0.13, 4.28, 22.24], [2.14, 10.46, 23.08], [-0.82, 5.54, 43.41], [-7.02, 10.84, 43.39], [-2.1, 2.96, 43.25], [-6.07, 12.69, 43.27], [-0.98, 3.01, 41.72], [4.12, 9.02, 41.73], [0.01, 4.67, 41.77], [0.46, 1.81, 41.77], [-0.79, 5.57, 40.08], [-7.07, 10.86, 40.07], [-1.96, 3.02, 40.04], [-6.16, 12.79, 40.04], [-0.94, 3.05, 38.41], [4.09, 9.06, 38.41], [0.01, 4.71, 38.41], [0.46, 1.82, 38.41], [-0.79, 5.58, 36.75], [-7.07, 10.87, 36.75], [-1.96, 3.05, 36.75], [-6.16, 12.8, 36.75], [-0.94, 3.05, 35.09], [4.09, 9.06, 35.09], [0.01, 4.71, 35.1], [0.46, 1.82, 35.09], [-0.79, 5.58, 33.44], [-7.07, 10.87, 33.44], [-1.96, 3.05, 33.44], [-6.16, 12.8, 33.43], [-0.94, 3.05, 31.78], [4.09, 9.06, 31.78], [0.01, 4.71, 31.78], [0.46, 1.82, 31.78], [-0.79, 5.58, 30.12], [-7.07, 10.87, 30.12], [-1.96, 3.05, 30.12], [-6.16, 12.8, 30.12], [-0.88, 3.05, 28.55], [4.12, 9.05, 28.45], [0.04, 4.72, 28.46], [0.51, 1.81, 28.4], [-0.87, 5.73, 26.88], [-6.99, 10.87, 26.74], [-1.94, 2.98, 26.97], [-6.15, 12.83, 26.77], [-0.66, 3.09, 25.68], [4.08, 9.15, 25.16], [-0.14, 4.76, 25.33], [0.53, 1.88, 25.1], [1.37, 10.02, 43.41], [-4.83, 15.32, 43.39], [0.09, 7.44, 43.25], [-3.88, 17.17, 43.27], [1.21, 7.49, 41.72], [1.93, 4.54, 41.73], [2.2, 9.15, 41.77], [2.65, 6.29, 41.77], [1.39, 10.05, 40.08], [-4.88, 15.34, 40.07], [0.22, 7.5, 40.04], [-3.98, 17.27, 40.04], [1.25, 7.53, 38.41], [1.9, 4.58, 38.41], [2.2, 9.19, 38.41], [2.64, 6.3, 38.41], [1.4, 10.07, 36.75], [-4.88, 15.35, 36.75], [0.23, 7.53, 36.75], [-3.98, 17.28, 36.75], [1.25, 7.53, 35.09], [1.9, 4.58, 35.09], [2.2, 9.19, 35.1], [2.64, 6.3, 35.09], [1.4, 10.07, 33.44], [-4.88, 15.35, 33.44], [0.23, 7.53, 33.44], [-3.98, 17.28, 33.43], [1.25, 7.53, 31.78], [1.9, 4.58, 31.78], [2.2, 9.19, 31.78], [2.64, 6.3, 31.78], [1.4, 10.07, 30.12], [-4.88, 15.35, 30.12], [0.23, 7.53, 30.12], [-3.98, 17.28, 30.12], [1.27, 7.54, 28.48], [1.93, 4.59, 28.49], [2.25, 9.15, 28.51], [2.67, 6.3, 28.38], [1.45, 10.05, 26.87], [-4.94, 15.34, 26.64], [0.22, 7.63, 26.83], [-4.0, 17.26, 26.75], [1.23, 7.81, 25.19], [1.62, 4.87, 25.54], [2.25, 9.37, 25.18], [2.42, 6.39, 24.98], [-4.1, 12.26, 43.41], [-1.56, 8.6, 43.39], [-5.38, 9.68, 43.25], [-0.61, 10.45, 43.27], [-4.25, 9.73, 41.72], [-3.53, 6.78, 41.73], [-3.27, 11.39, 41.77], [-2.82, 8.53, 41.77], [-4.07, 12.29, 40.08], [-1.61, 8.62, 40.07], [-5.24, 9.74, 40.04], [-0.7, 10.55, 40.04], [-4.21, 9.77, 38.41], [-3.56, 6.82, 38.41], [-3.27, 11.43, 38.41], [-2.82, 8.54, 38.41], [-4.07, 12.31, 36.75], [-1.61, 8.63, 36.75], [-5.23, 9.77, 36.75], [-0.7, 10.56, 36.75], [-4.21, 9.77, 35.09], [-3.56, 6.82, 35.09], [-3.27, 11.43, 35.1], [-2.82, 8.54, 35.09], [-4.07, 12.31, 33.44], [-1.61, 8.63, 33.44], [-5.23, 9.77, 33.44], [-0.7, 10.56, 33.43], [-4.21, 9.77, 31.78], [-3.56, 6.82, 31.78], [-3.27, 11.43, 31.78], [-2.82, 8.54, 31.78], [-4.07, 12.31, 30.12], [-1.61, 8.63, 30.12], [-5.23, 9.77, 30.12], [-0.7, 10.56, 30.12], [-4.21, 9.75, 28.44], [-3.61, 6.83, 28.53], [-3.31, 11.42, 28.4], [-2.82, 8.52, 28.41], [-4.08, 12.14, 26.64], [-1.62, 8.68, 26.68], [-5.17, 9.74, 26.67], [-0.61, 10.53, 27.01], [-4.02, 9.54, 25.02], [-3.84, 6.77, 25.6], [-3.03, 11.11, 25.11], [-2.82, 8.11, 25.05], [-6.28, 7.78, 43.41], [-3.74, 4.12, 43.39], [-3.19, 14.16, 43.25], [-2.79, 5.97, 43.27], [-2.07, 14.21, 41.72], [-1.35, 11.26, 41.73], [-5.45, 6.91, 41.77], [-0.63, 13.01, 41.77], [-6.26, 7.81, 40.08], [-3.79, 4.14, 40.07], [-3.05, 14.22, 40.04], [-2.88, 6.07, 40.04], [-2.03, 14.25, 38.41], [-1.38, 11.3, 38.41], [-5.45, 6.95, 38.41], [-0.64, 13.02, 38.41], [-6.26, 7.82, 36.75], [-3.79, 4.15, 36.75], [-3.05, 14.25, 36.75], [-2.88, 6.08, 36.75], [-2.03, 14.25, 35.09], [-1.38, 11.3, 35.09], [-5.45, 6.95, 35.1], [-0.64, 13.02, 35.09], [-6.26, 7.82, 33.44], [-3.79, 4.15, 33.44], [-3.05, 14.25, 33.44], [-2.88, 6.08, 33.43], [-2.03, 14.25, 31.78], [-1.38, 11.3, 31.78], [-5.45, 6.95, 31.78], [-0.64, 13.02, 31.78], [-6.26, 7.82, 30.12], [-3.79, 4.15, 30.12], [-3.05, 14.25, 30.12], [-2.88, 6.08, 30.12], [-2.08, 14.26, 28.49], [-1.41, 11.31, 28.56], [-5.52, 6.97, 28.38], [-0.7, 13.03, 28.49], [-6.31, 7.88, 26.7], [-3.76, 4.03, 26.91], [-3.15, 14.13, 26.83], [-3.0, 5.94, 26.98], [-1.84, 14.15, 25.56], [-1.35, 11.37, 25.61], [-5.6, 6.81, 25.08], [-0.59, 12.92, 25.27]], "relaxed_positions_A": [[-4.38, 14.39, 7.03], [-6.56, 7.23, 7.05], [-2.19, 11.79, 6.99], [-0.01, 9.14, 7.3], [-6.56, 7.48, 9.96], [-0.0, 9.39, 10.19], [-4.37, 4.91, 10.23], [-2.19, 11.3, 10.39], [-4.37, 9.62, 13.07], [-2.19, 11.52, 13.3], [-6.56, 7.04, 13.3], [0.0, 13.43, 13.53], [-2.19, 11.75, 16.2], [-4.37, 4.69, 16.43], [0.0, 9.18, 16.43], [-2.19, 15.56, 16.66], [-4.34, 13.86, 19.34], [-6.53, 6.81, 19.59], [-2.14, 11.27, 19.53], [-4.43, 8.78, 19.73], [-6.33, 7.02, 22.62], [-4.62, 9.36, 22.58], [-4.11, 4.39, 22.32], [-2.3, 11.0, 22.74], [-0.0, 5.43, 7.03], [2.18, 7.23, 7.05], [-6.56, 11.79, 6.99], [-4.38, 9.14, 7.3], [2.18, 7.48, 9.96], [-4.37, 9.39, 10.19], [-4.37, 13.87, 10.23], [-6.56, 11.3, 10.39], [0.0, 0.66, 13.07], [-6.56, 11.52, 13.3], [2.19, 7.04, 13.3], [-4.37, 13.43, 13.53], [-6.56, 11.75, 16.2], [-4.37, 13.66, 16.43], [-4.37, 9.18, 16.43], [2.19, 6.6, 16.66], [-0.04, 4.94, 19.27], [2.19, 6.77, 19.59], [-6.57, 11.28, 19.49], [-4.35, 17.61, 19.82], [2.26, 6.66, 22.53], [-4.36, 17.56, 22.71], [-4.13, 13.5, 22.82], [-7.05, 10.83, 22.98], [-4.38, 5.43, 7.03], [-2.19, 7.23, 7.05], [-2.19, 2.83, 6.99], [-0.01, 0.18, 7.3], [-2.19, 7.48, 9.96], [-0.0, 0.43, 10.19], [-0.0, 4.91, 10.23], [-2.19, 2.34, 10.39], [0.0, 9.62, 13.07], [-2.19, 2.56, 13.3], [-2.19, 7.04, 13.3], [0.0, 4.47, 13.53], [-2.19, 2.79, 16.2], [0.0, 4.69, 16.43], [0.0, 0.21, 16.43], [-2.19, 6.6, 16.66], [-4.32, 4.97, 19.29], [-2.2, 6.93, 19.61], [2.18, 11.13, 19.52], [0.04, 8.66, 19.94], [-2.43, 7.26, 22.69], [-0.1, 8.8, 23.07], [-0.09, 4.3, 22.25], [2.15, 10.45, 23.04], [-0.83, 5.53, 43.41], [-7.03, 10.83, 43.39], [-2.11, 2.95, 43.25], [-6.08, 12.68, 43.26], [-0.99, 3.0, 41.72], [4.11, 9.01, 41.73], [-0.0, 4.66, 41.77], [0.45, 1.8, 41.77], [-0.8, 5.56, 40.08], [-7.08, 10.85, 40.06], [-1.97, 3.01, 40.04], [-6.18, 12.78, 40.04], [-0.95, 3.04, 38.41], [4.08, 9.05, 38.41], [0.0, 4.7, 38.41], [0.44, 1.81, 38.41], [-0.8, 5.58, 36.75], [-7.08, 10.86, 36.75], [-1.97, 3.04, 36.75], [-6.17, 12.79, 36.75], [-0.95, 3.04, 35.09], [4.08, 9.05, 35.09], [0.0, 4.7, 35.09], [0.44, 1.81, 35.09], [-0.8, 5.58, 33.43], [-7.08, 10.86, 33.43], [-1.97, 3.04, 33.43], [-6.17, 12.79, 33.43], [-0.95, 3.04, 31.77], [4.08, 9.05, 31.77], [0.0, 4.7, 31.77], [0.44, 1.81, 31.77], [-0.8, 5.58, 30.12], [-7.08, 10.86, 30.11], [-1.97, 3.04, 30.11], [-6.17, 12.79, 30.11], [-0.88, 3.05, 28.55], [4.12, 9.04, 28.44], [0.04, 4.73, 28.47], [0.51, 1.81, 28.41], [-0.9, 5.72, 26.88], [-6.98, 10.86, 26.74], [-1.94, 2.97, 26.98], [-6.16, 12.83, 26.76], [-0.69, 3.08, 25.65], [4.09, 9.15, 25.13], [-0.16, 4.75, 25.35], [0.54, 1.88, 25.1], [1.36, 10.01, 43.41], [-4.85, 15.31, 43.39], [0.08, 7.43, 43.25], [-3.9, 17.16, 43.26], [1.2, 7.48, 41.72], [1.92, 4.53, 41.73], [2.18, 9.14, 41.77], [2.64, 6.28, 41.77], [1.38, 10.04, 40.08], [-4.9, 15.33, 40.06], [0.21, 7.49, 40.04], [-3.99, 17.27, 40.04], [1.24, 7.52, 38.41], [1.89, 4.57, 38.41], [2.19, 9.18, 38.41], [2.63, 6.29, 38.41], [1.38, 10.06, 36.75], [-4.9, 15.34, 36.75], [0.22, 7.52, 36.75], [-3.99, 17.27, 36.75], [1.24, 7.52, 35.09], [1.89, 4.57, 35.09], [2.19, 9.18, 35.09], [2.63, 6.29, 35.09], [1.38, 10.06, 33.43], [-4.9, 15.34, 33.43], [0.22, 7.52, 33.43], [-3.99, 17.27, 33.43], [1.24, 7.52, 31.77], [1.89, 4.57, 31.77], [2.19, 9.18, 31.77], [2.63, 6.29, 31.77], [1.38, 10.06, 30.12], [-4.9, 15.34, 30.11], [0.22, 7.52, 30.11], [-3.99, 17.27, 30.11], [1.26, 7.53, 28.47], [1.92, 4.59, 28.48], [2.25, 9.15, 28.52], [2.68, 6.3, 28.39], [1.44, 10.05, 26.87], [-4.95, 15.32, 26.62], [0.2, 7.62, 26.83], [-4.0, 17.25, 26.75], [1.21, 7.83, 25.17], [1.61, 4.86, 25.51], [2.26, 9.4, 25.18], [2.4, 6.4, 25.0], [-4.11, 12.25, 43.41], [-1.57, 8.59, 43.39], [-5.39, 9.67, 43.25], [-0.62, 10.44, 43.26], [-4.27, 9.72, 41.72], [-3.55, 6.77, 41.73], [-3.28, 11.38, 41.77], [-2.83, 8.52, 41.77], [-4.08, 12.28, 40.08], [-1.62, 8.61, 40.06], [-5.25, 9.73, 40.04], [-0.71, 10.54, 40.04], [-4.23, 9.76, 38.41], [-3.57, 6.81, 38.41], [-3.28, 11.42, 38.41], [-2.83, 8.53, 38.41], [-4.08, 12.3, 36.75], [-1.62, 8.62, 36.75], [-5.25, 9.76, 36.75], [-0.71, 10.55, 36.75], [-4.23, 9.76, 35.09], [-3.57, 6.81, 35.09], [-3.28, 11.42, 35.09], [-2.83, 8.53, 35.09], [-4.08, 12.3, 33.43], [-1.62, 8.62, 33.43], [-5.25, 9.76, 33.43], [-0.71, 10.55, 33.43], [-4.23, 9.76, 31.77], [-3.57, 6.81, 31.77], [-3.28, 11.42, 31.77], [-2.83, 8.53, 31.77], [-4.08, 12.3, 30.12], [-1.62, 8.62, 30.11], [-5.25, 9.76, 30.11], [-0.71, 10.55, 30.11], [-4.21, 9.74, 28.42], [-3.62, 6.82, 28.52], [-3.31, 11.42, 28.41], [-2.81, 8.52, 28.41], [-4.07, 12.13, 26.63], [-1.63, 8.67, 26.66], [-5.18, 9.73, 26.67], [-0.61, 10.53, 27.02], [-4.01, 9.52, 24.99], [-3.85, 6.71, 25.55], [-3.0, 11.08, 25.12], [-2.84, 8.07, 25.05], [-6.29, 7.77, 43.41], [-3.75, 4.11, 43.39], [-3.2, 14.15, 43.25], [-2.8, 5.96, 43.26], [-2.08, 14.2, 41.72], [-1.36, 11.25, 41.73], [-5.47, 6.9, 41.77], [-0.64, 13.0, 41.77], [-6.27, 7.8, 40.08], [-3.8, 4.13, 40.06], [-3.07, 14.21, 40.04], [-2.9, 6.06, 40.04], [-2.04, 14.24, 38.41], [-1.39, 11.29, 38.41], [-5.46, 6.94, 38.41], [-0.65, 13.01, 38.41], [-6.27, 7.82, 36.75], [-3.8, 4.14, 36.75], [-3.06, 14.24, 36.75], [-2.89, 6.07, 36.75], [-2.04, 14.24, 35.09], [-1.39, 11.29, 35.09], [-5.46, 6.94, 35.09], [-0.65, 13.01, 35.09], [-6.27, 7.82, 33.43], [-3.8, 4.14, 33.43], [-3.06, 14.24, 33.43], [-2.89, 6.07, 33.43], [-2.04, 14.24, 31.77], [-1.39, 11.29, 31.77], [-5.46, 6.94, 31.77], [-0.65, 13.01, 31.77], [-6.27, 7.82, 30.12], [-3.8, 4.14, 30.11], [-3.06, 14.24, 30.11], [-2.89, 6.07, 30.11], [-2.09, 14.26, 28.47], [-1.42, 11.31, 28.54], [-5.53, 6.98, 28.39], [-0.7, 13.04, 28.52], [-6.32, 7.86, 26.68], [-3.78, 4.01, 26.91], [-3.16, 14.11, 26.82], [-3.02, 5.92, 26.98], [-1.89, 14.13, 25.49], [-1.3, 11.33, 25.55], [-5.62, 6.8, 25.06], [-0.6, 12.93, 25.28]], "largest_force_eV_per_A": 0.024}, "run_times": ["structure search with the learned potential PET-MAD and D3 (264 atoms): 841 s on 16 vCPUs (AMD EPYC).", "r²SCAN+rVV10 potentials and edges of a bulk crystal in our DFT code, 2 runs (4 to 8 atoms): 4 to 8 s each on 16 vCPUs (AMD EPYC).", "HSE06 band edges of a bulk crystal in our DFT code, 2 runs (4 to 8 atoms): 5 to 9 s each on 16 vCPUs (AMD EPYC).", "r²SCAN+rVV10 relaxation of a slab in our DFT code, 5 runs (72 to 264 atoms): 101 to 761 s each on 16 vCPUs (Intel Xeon).", "r²SCAN+rVV10 single point of a slab in our DFT code, 5 runs (72 to 264 atoms): 37 to 474 s each on 16 vCPUs (AMD EPYC, Intel Xeon)."]}